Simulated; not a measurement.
{"property": "ideal tensile strength", "host": "CdTe", "host_structure": "zinc-blende", "load": "tension along [2 2 1]", "series": ["Ideal strengths of zinc-blende CdTe", "The ideal strength of zinc-blende crystals in tension along [2 2 1]"], "definition": "The crystal is stretched along [2 2 1], which is z, with its atoms and the other five stresses relaxed. The x axis is along [1 -1 0]. The ideal strength is the first peak of the true stress against the engineering strain, along a path that keeps the cell's periodicity and the symmetry that the load leaves. It is an upper bound for a crystal with no defects, and real ones usually fail far below it.", "method": "r²SCAN, PBEsol and RPBE each relaxed the crystal and followed its own path, in VASP 6.6.1 (a patched build), in a cell of 2 atoms with 3,456 k-points and Gaussian smearing of 0.1 eV. All values are from plane waves to 600 eV and the PAW datasets Cd_GW and Te (but Te_GW in HSE06). Stresses were corrected for the basis's Pulay stress. An optimiser of ours relaxed whatever the load's symmetry leaves free, until what was left should change the stress by about 1% or 0.02 GPa, though a point, even the peak, can be some 6% high where the crystal is about to give way. The highest point was then nudged, within that symmetry, and relaxed again more tightly. A fall of under 2% or 0.03 GPa isn't counted as a peak. The peak is the highest calculated point, so its strain can be off by half a step, and its stress can be about 2% low. HSE06 is a single point at r²SCAN's peak, on 108 k-points. Its stress is the slope of its energy along that path, with r²SCAN's change to the finer mesh added, so it only estimates its own peak. The runs had no spin. r²SCAN's path was tested near its highest stress, and further back if it was unstable there. The test took the phonons by finite displacements (Phonopy), at the 16 wavevectors of a supercell of 32 atoms with 32 k-points, and long waves in every direction from the elastic constants under that stress. It misses instabilities at other wavevectors, and any that has healed by that strain. Wavevectors are in the conventional cell's reciprocal vectors. Gaps are those on the k-mesh. There is no spin–orbit coupling, zero-point motion or temperature.", "known_errors": "On the cases calculated so far, the main method missed its check against published measurements, most of them taken from abstracts or at second hand: the limit in tension should be at least the strength of the best whiskers, nanowires and sheets, and was 2.4 times that at the median of 31 axes. But it was over 10% below in 5, mostly fcc metals along [1 1 0], whose measurements are themselves doubtful. Over all, the order was right in 84% of the pairs whose measurements differ by over 30%. In a sample of cases, a finer k-mesh with less smearing moved most peaks by under 1%, but several metals' by up to 7%. Where a curve pauses, the mesh can also decide whether that pause counts as the first peak, and so change the value severalfold. Single points in a second code, our DFT code, on the same structures gave most peak stresses within 2%, and all over 1 GPa within 6%. Where PBEsol's peak was estimated in the same way as HSE06's, as a test, it missed that functional's own by 1% at the median, but by over 10% in a few cases.", "peak_stress_GPa": {"r2SCAN": 5.7, "PBEsol": 5.83, "RPBE": 4.09, "HSE06": 6.46}, "agreement": "The methods span 2.37 GPa, or 43% of their mean size.", "strain_at_the_peak_percent": {"r2SCAN": 20.0, "PBEsol": 20.0, "RPBE": 15.0}, "how_the_path_ends": {"r2SCAN, PBEsol and RPBE": "The stress passes through a smooth peak."}, "earlier_instability": "In r²SCAN no tested phonon or long wave is clearly unstable at a strain of 17.5%, where the stress is 98% of its highest.", "peak_stress_over_modulus_under_this_load_r2SCAN": 0.125, "unstrained_crystal": {"space_group": "F-43m (216)", "conventional_cell_to_which_the_indices_refer": {"r2SCAN": {"a_ang": 6.554}, "PBEsol": {"a_ang": 6.489}, "RPBE": {"a_ang": 6.717}}, "modulus_under_this_load_from_the_elastic_constants_r2SCAN_GPa": 46, "the_same_from_a_parabola_through_the_path's_first_three_points_r2SCAN_GPa": 46, "structure_r2SCAN": {"cell_ang": [[-2.317, -2.317, 3.277], [2.317, -2.317, 3.277], [0.0, 1.545, 4.369]], "atoms_ang": ["Cd 0.000 0.000 0.000", "Te 0.000 -0.772 2.731"]}}, "path_r2SCAN": {"columns": ["strain_percent", "stress_GPa", "energy_meV_per_atom", "volume_change_percent", "strain_along_x_percent", "strain_along_y_percent", "the_Cd–Te_bond_that_stretches_most_ang", "gap_eV"], "rows": ["0.0 | 0.0 | 0.0 | 0.0 | 0.0 | 0.0 | 2.838 | 1.16", "1.0 | 0.45 | 0.5 | 0.4 | -0.1 | -0.5 | 2.846 | 1.12", "2.5 | 1.11 | 3.1 | 0.9 | -0.2 | -1.4 | 2.857 | 1.06", "5.0 | 2.19 | 12.0 | 1.7 | -0.2 | -2.9 | 2.883 | 0.96", "7.5 | 3.18 | 26.2 | 2.5 | -0.3 | -4.4 | 2.912 | 0.89", "10.0 | 4.04 | 44.9 | 3.1 | -0.3 | -6.0 | 2.945 | 0.84", "12.5 | 4.74 | 67.3 | 3.5 | -0.1 | -7.9 | 2.982 | 0.82", "15.0 | 5.27 | 92.3 | 3.7 | 0.2 | -10.0 | 3.022 | 0.79", "17.5 | 5.61 | 118.8 | 3.6 | 0.5 | -12.3 | 3.064 | 0.76", "20.0 | 5.7 | 145.6 | 2.4 | 0.8 | -15.4 | 3.097 | 0.75", "22.5 | 5.63 | 171.7 | 0.7 | 1.1 | -18.7 | 3.142 | 0.66", "25.0 | 5.38 | 196.1 | -1.9 | 0.8 | -22.2 | 3.184 | 0.38"]}, "tests_of_stability_r2SCAN": {"columns": ["strain_percent", "lowest_phonon", "stiffness_of_the_softest_long_wave_GPa"], "rows": ["17.5 | 0.69 THz at q = (0, 0, 1) | 1.0"]}, "path_PBEsol_strain_percent_and_stress_GPa": "0.0 0.0; 1.0 0.45; 2.5 1.12; 5.0 2.22; 7.5 3.24; 10.0 4.14; 12.5 4.89; 15.0 5.47; 17.5 5.76; 19.0 5.77; 20.0 5.83; 21.2 5.73; 22.5 5.39", "path_RPBE_strain_percent_and_stress_GPa": "0.0 0.0; 1.0 0.4; 2.5 0.96; 5.0 1.88; 7.5 2.69; 10.0 3.35; 12.5 3.86; 15.0 4.09; 16.2 4.06; 17.5 3.77", "at_the_highest_stress_r2SCAN": {"space_group": "Cm (8)", "stresses_xx_yy_zz_yz_xz_xy_GPa_tension_positive": [0.0, 0.02, 5.7, 0.02, 0.0, 0.0], "bonds_in_the_cell_with_their_lengths_unstrained_and_here_ang": ["1 Cd–Te: 2.84 to 3.10", "1 Cd–Te: 2.84 to 3.01", "2 Cd–Te: 2.84 to 2.82"], "structure": {"cell_ang": [[-2.337, -1.96, 3.557], [2.337, -1.96, 3.557], [0.0, 1.307, 5.493]], "atoms_ang": ["Cd 0.000 -0.097 0.045", "Te 0.000 -0.557 3.107"]}}, "gaps_there_on_HSE06's_mesh_eV": {"HSE06": 1.0, "r2SCAN": 0.75}, "run_times": ["r²SCAN relaxation of the crystal, in VASP (2 atoms): 207 s on 16 vCPUs (AMD EPYC).", "r²SCAN relaxations along the path, in VASP, 3 runs (2 atoms): 445 to 1,604 s each on 16 vCPUs (AMD EPYC, Intel Xeon).", "HSE06 single point at the peak, in VASP (2 atoms): 262 s on 32 vCPUs (AMD EPYC).", "r²SCAN single point at the peak, in VASP (2 atoms): 32 s on 16 vCPUs (AMD EPYC).", "r²SCAN phonons and stiffness of the unstrained crystal, in VASP (32 atoms): 2,375 s on 32 vCPUs (AMD EPYC).", "r²SCAN phonons and stiffness of the strained crystal, in VASP (32 atoms): 7,203 s on 32 vCPUs (AMD EPYC).", "PBEsol relaxation of the crystal, in VASP (2 atoms): 34 s on 16 vCPUs (AMD EPYC).", "PBEsol relaxations along the path, in VASP (2 atoms): 1,314 s on 16 vCPUs (AMD EPYC).", "RPBE relaxation of the crystal, in VASP (2 atoms): 53 s on 16 vCPUs (AMD EPYC).", "RPBE relaxations along the path, in VASP (2 atoms): 1,077 s on 16 vCPUs (AMD EPYC)."]}